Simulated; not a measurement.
{"formula": "Y6Zn23P", "space_group": "Fm-3m", "property": "pair of antisites", "of": {"defect": "Y and Zn on each other's sites", "charge": 0}, "method": {"name": "r²SCAN supercell, relaxed in a fixed cell", "program": "dft", "known_error": "It wasn't checked against measurement; in our tests larger cells changed it by up to 0.52 eV, and may change it by more where the two atoms aren't neighbours or leave their sites."}, "notes": ["Two nearby atoms of unlike elements, from among Y and Zn, were exchanged in a supercell of 60 atoms that repeats every 8.9 Å, and all atoms were relaxed in the fixed cell.", "An element's sites are numbered in the order in which the structure lists them."], "structure": {"cell": {"a": 12.655}, "sites": [["Y", "24e", 0.2864, 0, 0], ["Zn", "4a", 0, 0, 0], ["Zn", "24d", 0, 0.25, 0.25], ["Zn", "32f", 0.1254, 0.1254, 0.1254], ["Zn", "32f", 0.3276, 0.3276, 0.3276], ["P", "4b", 0.5, 0.5, 0.5]], "relaxed_in": "r²SCAN", "starting_structure": "a guess, made by putting other elements into another crystal's structure, and relaxing or resizing it with learned potentials"}, "values": {"energy_to_exchange_two_nearby_atoms_eV": 2.8}, "ground_state": {"method": "r²SCAN", "program": "dft", "energy_above_hull_meV_per_atom": 0, "magnetic_order": "none"}, "notes_on_the_results": {"notes": ["The cheapest pair is Y–Zn3 (3.03 Å), whose exchange takes 2.80 eV.", "The mean distance to the atoms that were nearest to each site goes from 2.70 to 2.39 Å with Zn on Y's site (1 P) and from 2.72 to 2.97 Å with Y on Zn3's site (7 Zn, which end at 2.88 to 3.09 Å). The distances that shorten by 0.4 Å or more, to under 3.6 Å, are 2 Y–Zn from 3.82 to 3.18 Å, 1 Zn–Zn from 3.13 to 2.54 Å, 1 Y–Zn from 4.49 to 3.30 Å and 1 Zn–Zn from 3.17 to 2.75 Å. In all, 2 Zn move by 0.8 Å.", "A learned potential (PET-OMat) gave DFT its first guesses. It also pushed the atoms around this pair to look for other minima, and the lowest that it reached in that way led DFT to the same energy as another starting structure. Also relaxed: Y–Zn4 (3.13 Å), 0.18 eV higher; Y–Zn1 (3.62 Å), 0.18 eV higher; Y–Zn2 (3.20 Å), 0.90 eV higher. Part of that comparison is only on the relaxation's coarser k-points."]}, "run_times": {"this_property": ["The learned potential PET-OMat, relaxations of a supercell with an antisite pair (60 atoms, 4 defect positions): 97 s on 16 vCPUs (AMD EPYC).", "r²SCAN relaxation in a fixed cell, 6 runs (60 atoms, 3×3×3 k-mesh): from 59 s (6 steps) to 2.3 min (7 steps) on 16 vCPUs (AMD EPYC), summing to 9.4 min.", "r²SCAN single point, 4 runs: from 12 s (30 atoms, 300 k-points) to 5.4 min (60 atoms, 150 k-points) on 16 vCPUs (AMD EPYC), summing to 13 min.", "r²SCAN single point (30 atoms, 54 k-points): 22 s on 4 vCPUs (AMD EPYC).", "Together these used 6.5 vCPU-hours.", "Its runs, timed or not, include those on the perfect crystal."]}}